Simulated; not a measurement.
{"subject": "Diffusion of Mg along the coincidence interface of Cu(111) with N-terminated TiN(111)", "series": ["Solutes and the host's own atoms diffusing along the coincidence interface of Cu(111) with N-terminated TiN(111), in which the moving element changes", "Diffusion of Mg along interfaces of Cu (fcc), in which the liner or cap changes"], "method": "Plane-wave PAW r²SCAN in our DFT code, at a cutoff of 510 eV, with no spin–orbit coupling, zero-point energy, tunnelling or entropy. The periodic cell has 147 sites and one defect, 8.8 Å from its images. Its size is fixed, as are the atoms at its second interface, 14.0 Å away through the Cu and 8.9 Å on the other side. The perfect crystal's cell has 108 sites, and meshes that are about as dense. A learned potential proposed the defect's forms and the hops between them, some of several atoms at once, from 4.5 Å into the Cu, where heights are negative, to 1.0 Å beyond the interface. The guest wasn't tried on the sites of the TiN or inside that, where it may lie lower. An optimiser of ours then relaxed on r²SCAN's forces the forms that might be lowest, and the forms and saddles of the lowest routes, aiming at 0.03 eV/Å, on 6 k-points and with a Gaussian smearing of 0.25 eV. Those runs had no spin. Hops in which atoms pass from site to site in a ring round the cell were left out. Each relaxed hop was traced from end to end, in steps that move no atom by more than about 1 Å, so a short one may have no points but its ends and its top. No frequencies were calculated. Each energy is a single point on 36 k-points, with a search for lower electronic states, extrapolated from a smearing of 0.15 eV. There the program solves a few k-points and interpolates to the rest, and the search's trials take a coarser mesh. The other methods are such single points on r²SCAN's deciding structures, on 36 k-points, scaled to their own volume of Cu: PBEsol (480 eV, lengths × 0.9964) and RPBE (480 eV, lengths × 1.0269). Lengths, charges and moments are r²SCAN's. A route is a chain of hops that carries Mg on without end, at least partly along the named direction, and its migration barrier is its highest point over that defect's lowest form. A guest and its vacancy or extra atom travel together, within about half the cell's width, so routes on which they part are left out. Each activation energy counts from the lowest state in its own cell, so where the interface binds the mover it can have a higher one than the crystal and still carry more. An activation energy adds the cost of forming that defect from the lowest state of Mg in the same cell, with the host's atoms taken from or given to the perfect crystal.", "known_errors": "In random cases without a gap, a second search, twice as hard and on another potential, changed the easiest direction's value by 0.03 eV on average (2% of the mean value), and by over 0.1 eV in 4 of 32, and the other direction's by 0.02 eV on average (1% of the mean value), and by over 0.1 eV in 3 of 32. In tests, mostly of metals' grain boundaries, a new search in a cell of about twice the area changed the easiest direction's value by 0.15 eV on average (8% of the mean value), and by over 0.1 eV in 7 of 12, and the other direction's by 0.13 eV on average (6% of the mean value), and by over 0.1 eV in 3 of 11. One ordered boundary or interface at 0 K isn't a real one, which is more disordered and has many routes.", "lab_check": "This sort missed its lab check, of activation energies along wires' interfaces. Differences between liners or caps were off by 0.39 eV, or 128% of their measured size. Real liners and caps are often amorphous, and ours are crystals.", "clean_interface": {"method": "r²SCAN", "surface_cells_of_wire_and_partner": [4, 3], "angle_between_their_shortest_lattice_vectors_deg": 30.0, "wire_strain_percent": 0, "partner_principal_strains_percent": [-2.4, -2.4], "wire_thickness_A": 14.0, "partner_thickness_A": 8.9, "wire_atoms_in_a_full_layer": 12, "wire_atoms_added_at_the_interface": 0, "wires_outer_layers": [{"atoms": 12, "spacing_from_the_partners_first_layer_A": 1.69}], "pairs_across_the_interface": {"Cu-N": {"shortest_A": 1.9, "within_2.44_A": {"pairs_per_nm2": 31.6, "mean_A": 2.13}}, "Cu-Ti": {"shortest_A": 2.81, "within_3.5_A": {"pairs_per_nm2": 27.1, "mean_A": 3.06}}}, "work_of_separation_J_m2": 2.07, "work_of_parting_one_layer_within_the_wire_J_m2": 3.47, "found_by": "learned potentials' searches over translations and the number of the wire's atoms, with the lowest forms relaxed in r²SCAN. The orientation and termination were chosen, and the interface was kept sharp."}, "doubts": ["Some of these results are doubtful; see the notes after them."], "in_the_perfect_crystal": [{"defect": "Mg on a site", "searched": {"PET-MAD": {"starts": 5, "forms": 1}, "r²SCAN": {"forms": 1}}, "forms": [{"form": "A", "Mg": {"neighbours_A": {"Cu": [2.58, 2.58, 2.58, 2.58, 2.58, 2.58, 2.58, 2.58, 2.58, 2.58, 2.58, 2.58]}, "next_atom_beyond_those_A": 3.57, "Voronoi_volume_A3": 12.2, "from_the_nearest_Cu_site_A": 0.0, "Bader_charge_e": 1.59}, "over_the_lowest_form_eV": {"r²SCAN": 0.0}}], "lowest_form_over_the_lowest_state_of_Mg_here_eV": {"r²SCAN": 0.0, "PBEsol": 0.0, "RPBE": 0.0}}, {"defect": "Mg in place of Cu, with one Cu vacancy", "searched": {"PET-MAD": {"starts": 20, "forms": 6, "paths": 9}, "r²SCAN": {"forms": 2, "paths": 2, "further_tops_looked_at": 1}}, "forms": [{"form": "A", "Mg": {"neighbours_A": {"Cu": [2.53, 2.53, 2.53, 2.53, 2.57, 2.57, 2.66, 2.66, 2.66, 2.66, 2.74]}, "next_atom_beyond_those_A": 3.36, "Voronoi_volume_A3": 13.7, "from_the_nearest_Cu_site_A": 0.22, "Bader_charge_e": 1.58}, "emptiest_Cu_site_before_it_was_emptied": {"neighbours_A": {"Cu": [2.53, 2.53, 2.53, 2.53, 2.53, 2.53, 2.53, 2.53, 2.53, 2.53, 2.53, 2.53]}, "next_atom_beyond_those_A": 3.58, "Voronoi_volume_A3": 11.4}, "nearest_atom_to_that_site_now_A": 2.31, "Mg_to_that_A": 2.31, "over_the_lowest_form_eV": {"r²SCAN": 0.0}}, {"form": "B", "Mg": {"neighbours_A": {"Cu": [2.57, 2.58, 2.58, 2.58, 2.58, 2.58, 2.58, 2.59, 2.59, 2.59, 2.59, 2.59]}, "next_atom_beyond_those_A": 3.55, "Voronoi_volume_A3": 12.2, "from_the_nearest_Cu_site_A": 0.02, "Bader_charge_e": 1.59}, "emptiest_Cu_site_before_it_was_emptied": {"neighbours_A": {"Cu": [2.53, 2.53, 2.53, 2.53, 2.53, 2.53, 2.53, 2.53, 2.53, 2.53, 2.53, 2.53]}, "next_atom_beyond_those_A": 3.58, "Voronoi_volume_A3": 11.4}, "nearest_atom_to_that_site_now_A": 2.46, "Mg_to_that_A": 4.36, "over_the_lowest_form_eV": {"r²SCAN": 0.14}}], "lowest_form_over_the_lowest_state_of_Mg_here_eV": {"r²SCAN": 1.02, "PBEsol": 1.09, "RPBE": 0.89}, "main_hops": [{"hop": 1, "between_forms": ["A", "A"], "atoms_that_move_A": [["Mg", 2.08]], "Mg_at_the_top": {"neighbours_A": {"Cu": [2.42, 2.42, 2.42, 2.42, 2.77, 2.77, 2.77, 2.77]}, "next_atom_beyond_those_A": 3.29, "Voronoi_volume_A3": 15.1, "Bader_charge_e": 1.58}, "top_over_its_two_ends_eV": {"r²SCAN": [0.35, 0.35]}, "top_over_the_lowest_form_eV": {"r²SCAN": 0.35}}, {"hop": 2, "between_forms": ["A", "B"], "atoms_that_move_A": [["Cu", 2.44]], "Cu_at_the_top": {"neighbours_A": {"Cu": [2.33, 2.34, 2.34, 2.34]}, "next_atom_beyond_those_A": 2.7, "Voronoi_volume_A3": 14.4, "Bader_charge_e": 0.04}, "top_over_its_two_ends_eV": {"r²SCAN": [0.77, 0.63]}, "top_over_the_lowest_form_eV": {"r²SCAN": 0.77}}], "lowest_route_in_any_direction": {"hops_in_a_repeat": 7, "repeat_A": 2.53, "highest_hop": 2, "migration_barrier_eV": {"r²SCAN": 0.77, "PBEsol": 0.79, "RPBE": 0.66}}}, {"defect": "Mg as an interstitial, or on a site beside an interstitial Cu atom", "not_calculated": "The learned potential put this defect's forms, and any routes that it found, over 1 eV above another's."}], "at_the_interface": [{"defect": "Mg on a site", "searched": {"PET-MAD": {"starts": 20, "forms": 4}, "r²SCAN": {"forms": 1}}, "forms": [{"form": "A", "Mg": {"height_A": -0.52, "neighbours_A": {"N": [2.08, 2.09]}, "next_atom_beyond_those_A": 2.36, "Voronoi_volume_A3": 11.2, "from_the_nearest_Cu_site_A": 0.62, "Bader_charge_e": 1.66}, "over_the_lowest_form_eV": {"r²SCAN": 0.0}}], "lowest_form_over_the_lowest_state_of_Mg_here_eV": {"r²SCAN": 0.0, "PBEsol": 0.0, "RPBE": 0.1}}, {"defect": "Mg in place of Cu, with one Cu vacancy", "searched": {"PET-MAD": {"starts": 96, "forms": 63, "paths": 76}, "r²SCAN": {"forms": 8, "paths": 11, "further_tops_looked_at": 1}}, "forms": [{"form": "A", "Mg": {"height_A": -0.52, "neighbours_A": {"N": [2.08, 2.11, 2.3], "Cu": [2.46, 2.55]}, "next_atom_beyond_those_A": 2.68, "Voronoi_volume_A3": 12.4, "from_the_nearest_Cu_site_A": 0.66, "Bader_charge_e": 1.66}, "emptiest_Cu_site_before_it_was_emptied": {"height_A": -0.81, "neighbours_A": {"N": [2.17, 2.18]}, "next_atom_beyond_those_A": 2.51, "Voronoi_volume_A3": 10.9}, "nearest_atom_to_that_site_now_A": 2.2, "Mg_to_that_A": 2.28, "over_the_lowest_form_eV": {"r²SCAN": 0.0}}, {"form": "B", "Mg": {"height_A": -0.5, "neighbours_A": {"N": [2.09, 2.1, 2.27], "Cu": [2.48, 2.59, 2.59]}, "next_atom_beyond_those_A": 2.72, "Voronoi_volume_A3": 11.5, "from_the_nearest_Cu_site_A": 0.7, "Bader_charge_e": 1.67}, "emptiest_Cu_site_before_it_was_emptied": {"height_A": -0.81, "neighbours_A": {"N": [2.17, 2.18]}, "next_atom_beyond_those_A": 2.51, "Voronoi_volume_A3": 10.9}, "nearest_atom_to_that_site_now_A": 2.02, "Mg_to_that_A": 4.77, "over_the_lowest_form_eV": {"r²SCAN": 0.0}}, {"form": "C", "Mg": {"height_A": -0.67, "neighbours_A": {"N": [2.06, 2.13]}, "next_atom_beyond_those_A": 2.52, "Voronoi_volume_A3": 12.3, "from_the_nearest_Cu_site_A": 0.21, "Bader_charge_e": 1.65}, "emptiest_Cu_site_before_it_was_emptied": {"height_A": -0.81, "neighbours_A": {"N": [2.17, 2.18]}, "next_atom_beyond_those_A": 2.51, "Voronoi_volume_A3": 10.9}, "nearest_atom_to_that_site_now_A": 2.2, "Mg_to_that_A": 2.39, "over_the_lowest_form_eV": {"r²SCAN": 0.2}}, {"form": "D", "Mg": {"height_A": -0.62, "neighbours_A": {"N": [2.07, 2.08]}, "next_atom_beyond_those_A": 2.55, "Voronoi_volume_A3": 11.4, "from_the_nearest_Cu_site_A": 0.31, "Bader_charge_e": 1.65}, "emptiest_Cu_site_before_it_was_emptied": {"height_A": -0.81, "neighbours_A": {"N": [2.17, 2.18]}, "next_atom_beyond_those_A": 2.51, "Voronoi_volume_A3": 10.9}, "nearest_atom_to_that_site_now_A": 2.19, "Mg_to_that_A": 4.21, "over_the_lowest_form_eV": {"r²SCAN": 0.26}}], "lowest_form_over_the_lowest_state_of_Mg_here_eV": {"r²SCAN": 0.04, "PBEsol": 0.21, "RPBE": 0.0}, "main_hops": [{"hop": 1, "between_forms": ["C", "A"], "atoms_that_move_A": [["Mg", 2.11]], "Mg_at_the_top": {"height_A": -0.67, "neighbours_A": {"N": [1.99, 2.23], "Cu": [2.36, 2.46, 2.48]}, "next_atom_beyond_those_A": 2.78, "Voronoi_volume_A3": 13.8, "Bader_charge_e": 1.66}, "top_over_its_two_ends_eV": {"r²SCAN": [0.47, 0.67]}, "top_over_the_lowest_form_eV": {"r²SCAN": 0.67}}, {"hop": 2, "between_forms": ["B", "one that isn't listed"], "atoms_that_move_A": [["Cu", 2.74]], "Cu_at_the_top": {"height_A": -0.76, "neighbours_A": {"N": [2.01, 2.32], "Cu": [2.27, 2.32, 2.42]}, "next_atom_beyond_those_A": 2.67, "Voronoi_volume_A3": 13.1, "Bader_charge_e": 0.39}, "top_over_the_lowest_form_eV": {"r²SCAN": 0.75}}, {"hop": 3, "between_forms": ["one that isn't listed", "one that isn't listed"], "atoms_that_move_A": [["Cu", 2.15]], "Cu_at_the_top": {"height_A": -0.88, "neighbours_A": {"N": [1.94], "Cu": [2.25, 2.37, 2.58], "Mg": [2.42]}, "next_atom_beyond_those_A": 2.65, "Voronoi_volume_A3": 13.5, "Bader_charge_e": 0.21}, "top_over_the_lowest_form_eV": {"r²SCAN": 0.77}}, {"hop": 4, "between_forms": ["B", "D"], "atoms_that_move_A": [["Cu", 2.73]], "Cu_at_the_top": {"height_A": -0.97, "neighbours_A": {"N": [1.91], "Cu": [2.26, 2.31, 2.34, 2.57, 2.62]}, "next_atom_beyond_those_A": 3.03, "Voronoi_volume_A3": 13.3, "Bader_charge_e": 0.3}, "top_over_its_two_ends_eV": {"r²SCAN": [0.78, 0.52]}, "top_over_the_lowest_form_eV": {"r²SCAN": 0.78}}], "lowest_route_along_[-101]": {"hops_in_a_repeat": 13, "repeat_A": {"[-101]": 5.06, "[1-21]": 0.0}, "highest_hop": 4, "migration_barrier_eV": {"r²SCAN": 0.78, "PBEsol": 0.8, "RPBE": 0.82}}, "lowest_route_along_[1-21]": {"hops_in_a_repeat": 13, "repeat_A": {"[-101]": 2.53, "[1-21]": 4.38}, "highest_hop": 4, "migration_barrier_eV": {"r²SCAN": 0.78, "PBEsol": 0.8, "RPBE": 0.82}}}, {"defect": "Mg as an interstitial, or on a site beside an interstitial Cu atom", "not_calculated": "The learned potential put this defect's forms, and any routes that it found, over 1 eV above another's."}], "result": {"in the perfect crystal": {"carried_in_r²SCAN_by": "Mg in place of Cu, with one Cu vacancy", "activation_energy_eV": {"r²SCAN": 1.79, "PBEsol": 1.88, "RPBE": 1.55}}, "along [-101]": {"carried_in_r²SCAN_by": "Mg in place of Cu, with one Cu vacancy", "activation_energy_eV": {"r²SCAN": 0.82, "PBEsol": 1.01, "RPBE": 0.82}}, "along [1-21]": {"carried_in_r²SCAN_by": "Mg in place of Cu, with one Cu vacancy", "activation_energy_eV": {"r²SCAN": 0.82, "PBEsol": 1.01, "RPBE": 0.82}}, "segregation_energy_eV_negative_if_bound": {"r²SCAN": -1.1, "PBEsol": -1.02, "RPBE": -1.25}, "easiest_top_over_the_lowest_state_in_the_perfect_crystal_eV": {"r²SCAN": -0.28, "PBEsol": -0.01, "RPBE": -0.43}, "easiest_direction_less_the_perfect_crystal_eV": {"r²SCAN": -0.97, "PBEsol": -0.87, "RPBE": -0.72}, "agreement": "The methods agree on the sign. In r²SCAN, PBEsol and RPBE the activation energy is lower along the interface. They span 0.25 eV, or 26% of the largest.", "with_the_segregation_energy_counted": {"about": "That difference plus the segregation energy is the change in the activation energy of the flux of Mg, while it's dilute and in equilibrium with the perfect crystal. A strongly bound one soon fills its sites, and then gains less.", "easiest_direction_less_the_perfect_crystal_eV": {"r²SCAN": -2.07, "PBEsol": -1.89, "RPBE": -1.98}, "agreement": "The methods agree on the sign. In r²SCAN, PBEsol and RPBE that flux has a lower activation energy along the interface. They span 0.18 eV, or 9% of the largest."}, "second_code": "On the same structures and the relaxations' k-points, r²SCAN gives the easiest route a migration barrier of 0.77 eV in our DFT code and 0.77 eV in VASP, 0% apart.", "log10_rates": {"about": "The common logarithm of (kT/h) exp(−E/kT), per second, with that activation energy as E. The prefactor is assumed, and entropies and correlation are left out, so it may be off by a few powers of ten.", "at_100_C": {"easiest direction": {"r²SCAN": 1.8, "PBEsol": -0.8, "RPBE": 1.8, "spread": 2.6}, "perfect crystal": {"r²SCAN": -11.3, "PBEsol": -12.5, "RPBE": -8.0, "spread": 4.5}}, "at_400_C": {"easiest direction": {"r²SCAN": 7.0, "PBEsol": 5.6, "RPBE": 7.0, "spread": 1.4}, "perfect crystal": {"r²SCAN": -0.3, "PBEsol": -0.9, "RPBE": 1.5, "spread": 2.4}}}}, "structures": {"of": "Mg in place of Cu, with one Cu vacancy, at the interface, relaxed in r²SCAN", "cell_A": [[7.5849, 4.3791, 0.0], [-7.5849, 4.3791, 0.0], [0.0, 0.0, 22.9093]], "interface_at_z_A": 11.45, "symbols": "Ti Ti Ti N N N Ti Ti Ti N N N Ti Ti Ti N N N Cu Cu Cu Cu Cu Cu Cu Cu Cu Cu Cu Cu N N N Ti Ti Ti N N N Ti Ti Ti N N N N N N Ti Ti Ti N N N Ti Ti Ti N N N N N N Ti Ti Ti N N N Ti Ti Ti N N N Cu Cu Cu Cu Cu Cu Cu Cu Cu Cu Cu Cu Cu Cu Cu Cu Cu Cu Cu Cu Cu Cu Cu Cu Cu Cu Cu Cu Cu Cu Cu Cu Cu Cu Cu Cu Cu Cu Cu Cu Cu Cu Cu Cu Cu Cu Cu Cu Cu Cu Cu Cu Cu Cu Cu Cu Cu Cu Cu Cu Cu Cu Cu Cu Cu Cu Cu Cu Cu Cu Mg", "lowest_form_A": [[1.69, 2.92, 18.44], [1.68, 0.01, 18.44], [4.21, 1.46, 18.44], [-0.0, 2.92, 19.38], [5.05, 0.01, 19.52], [2.52, 1.47, 19.52], [-0.84, 7.3, 18.44], [-0.85, 4.39, 18.44], [1.68, 5.84, 18.44], [-2.53, 7.3, 19.38], [2.52, 4.38, 19.52], [-0.0, 5.84, 19.52], [4.22, 7.3, 18.44], [4.21, 4.39, 18.44], [6.73, 5.84, 18.44], [2.52, 7.3, 19.38], [7.58, 4.38, 19.52], [5.05, 5.84, 19.52], [-0.0, 2.92, 21.28], [1.27, 0.71, 21.13], [3.8, 0.76, 21.13], [2.5, 2.93, 21.13], [-2.53, 7.3, 21.28], [-1.26, 5.09, 21.13], [1.27, 5.14, 21.13], [-0.03, 7.31, 21.13], [2.52, 7.3, 21.28], [3.8, 5.09, 21.13], [6.33, 5.14, 21.13], [5.03, 7.31, 21.13], [0.09, 2.95, 12.29], [5.07, 0.02, 12.28], [2.58, 1.48, 12.3], [3.4, 0.02, 13.37], [0.88, 1.47, 13.36], [3.42, 2.94, 13.42], [1.7, 0.02, 14.66], [4.24, 1.47, 14.68], [1.7, 2.94, 14.67], [2.54, 1.48, 15.91], [0.02, 2.93, 15.88], [5.08, 0.02, 15.88], [0.85, 1.47, 17.12], [3.38, 2.93, 17.12], [3.38, 0.01, 17.12], [-2.51, 7.33, 12.39], [2.57, 4.39, 12.3], [0.03, 5.86, 12.3], [0.87, 4.43, 13.32], [-1.65, 5.86, 13.3], [0.86, 7.32, 13.29], [-0.82, 4.39, 14.64], [1.71, 5.86, 14.66], [-0.82, 7.32, 14.67], [0.01, 5.86, 15.88], [-2.51, 7.31, 15.9], [2.54, 4.39, 15.9], [-1.67, 5.85, 17.12], [0.85, 7.31, 17.12], [0.85, 4.39, 17.12], [2.56, 7.33, 12.37], [7.59, 4.42, 12.3], [5.1, 5.84, 12.28], [5.94, 4.4, 13.36], [3.4, 5.85, 13.32], [5.95, 7.32, 13.29], [4.23, 4.41, 14.68], [6.77, 5.87, 14.66], [4.25, 7.31, 14.65], [5.08, 5.86, 15.88], [2.54, 7.32, 15.88], [7.61, 4.4, 15.89], [3.38, 5.85, 17.11], [5.91, 7.31, 17.11], [5.91, 4.39, 17.12], [1.2, 2.15, 0.32], [2.47, -0.01, 0.32], [4.99, -0.03, 0.27], [3.71, 2.16, 0.31], [2.4, 1.41, 2.38], [1.14, 3.59, 2.36], [-1.4, 3.59, 2.36], [-0.13, 1.39, 2.36], [1.08, 0.64, 4.42], [-0.19, 2.83, 4.41], [2.35, 2.84, 4.43], [3.6, 0.65, 4.42], [2.29, -0.11, 6.49], [1.02, 2.07, 6.47], [3.54, 2.08, 6.5], [4.8, -0.11, 6.47], [0.95, 3.51, 8.51], [2.2, 1.33, 8.59], [-0.31, 1.31, 8.51], [-1.59, 3.51, 8.49], [3.38, 0.65, 10.63], [0.81, 0.46, 10.55], [-0.45, 2.75, 10.44], [-1.32, 6.53, 0.32], [-0.06, 4.36, 0.32], [2.46, 4.35, 0.27], [1.19, 6.54, 0.31], [-0.12, 5.78, 2.38], [-1.39, 7.97, 2.37], [-3.92, 7.98, 2.37], [-2.66, 5.78, 2.36], [-1.45, 5.02, 4.42], [-2.71, 7.22, 4.43], [-0.18, 7.21, 4.43], [1.09, 5.02, 4.43], [-0.25, 4.26, 6.46], [-1.5, 6.46, 6.49], [1.03, 6.44, 6.48], [2.29, 4.26, 6.5], [-1.5, 7.87, 8.58], [-0.3, 5.65, 8.55], [-2.84, 5.71, 8.54], [-4.1, 7.89, 8.59], [-0.2, 6.88, 10.63], [-1.66, 4.92, 10.56], [-2.78, 7.15, 10.52], [3.73, 6.53, 0.32], [5.0, 4.36, 0.32], [7.52, 4.35, 0.27], [6.24, 6.54, 0.3], [4.93, 5.78, 2.38], [3.67, 7.97, 2.37], [1.14, 7.97, 2.36], [2.4, 5.78, 2.37], [3.61, 5.02, 4.45], [2.35, 7.21, 4.43], [4.87, 7.21, 4.42], [6.14, 5.02, 4.42], [4.83, 4.26, 6.52], [3.56, 6.46, 6.5], [6.07, 6.45, 6.47], [7.35, 4.26, 6.47], [3.51, 7.91, 8.57], [4.76, 5.7, 8.6], [2.22, 5.67, 8.56], [0.98, 7.85, 8.53], [4.71, 7.14, 10.68], [5.96, 4.92, 10.64], [3.45, 4.99, 10.6], [2.24, 7.15, 10.51], [1.95, 2.95, 10.93]], "top_of_the_easiest_route_A": [[1.69, 2.92, 18.44], [1.68, 0.01, 18.44], [4.21, 1.46, 18.44], [-0.0, 2.92, 19.38], [5.05, 0.01, 19.52], [2.52, 1.47, 19.52], [-0.84, 7.3, 18.44], [-0.85, 4.39, 18.44], [1.68, 5.84, 18.44], [-2.53, 7.3, 19.38], [2.52, 4.38, 19.52], [-0.0, 5.84, 19.52], [4.22, 7.3, 18.44], [4.21, 4.39, 18.44], [6.73, 5.84, 18.44], [2.52, 7.3, 19.38], [7.58, 4.38, 19.52], [5.05, 5.84, 19.52], [-0.0, 2.92, 21.28], [1.27, 0.71, 21.13], [3.8, 0.76, 21.13], [2.5, 2.93, 21.13], [-2.53, 7.3, 21.28], [-1.26, 5.09, 21.13], [1.27, 5.14, 21.13], [-0.03, 7.31, 21.13], [2.52, 7.3, 21.28], [3.8, 5.09, 21.13], [6.33, 5.14, 21.13], [5.03, 7.31, 21.13], [0.02, 2.92, 12.37], [5.05, 0.0, 12.26], [2.54, 1.49, 12.28], [3.37, 0.01, 13.34], [0.84, 1.46, 13.35], [3.39, 2.93, 13.46], [1.68, 0.01, 14.66], [4.22, 1.46, 14.66], [1.68, 2.92, 14.68], [2.52, 1.47, 15.9], [0.01, 2.93, 15.89], [5.05, 0.02, 15.88], [0.84, 1.46, 17.12], [3.37, 2.93, 17.12], [3.37, 0.0, 17.12], [-2.56, 7.3, 12.35], [2.54, 4.4, 12.29], [-0.01, 5.81, 12.28], [0.85, 4.38, 13.35], [-1.68, 5.84, 13.31], [0.83, 7.29, 13.3], [-0.85, 4.38, 14.66], [1.68, 5.84, 14.66], [-0.85, 7.31, 14.64], [-0.0, 5.85, 15.89], [-2.53, 7.31, 15.89], [2.52, 4.39, 15.9], [-1.69, 5.84, 17.12], [0.84, 7.31, 17.12], [0.83, 4.39, 17.12], [2.52, 7.31, 12.39], [7.6, 4.39, 12.3], [5.04, 5.87, 12.27], [5.9, 4.4, 13.24], [3.37, 5.84, 13.36], [5.9, 7.3, 13.32], [4.22, 4.4, 14.66], [6.73, 5.84, 14.65], [4.22, 7.31, 14.66], [5.05, 5.84, 15.88], [2.52, 7.31, 15.89], [7.58, 4.38, 15.88], [3.37, 5.85, 17.12], [5.89, 7.31, 17.11], [5.9, 4.39, 17.12], [1.26, 2.18, 0.32], [2.53, 0.01, 0.32], [5.05, -0.0, 0.27], [3.77, 2.19, 0.31], [2.52, 1.46, 2.38], [1.25, 3.65, 2.37], [-1.28, 3.64, 2.36], [-0.01, 1.45, 2.37], [1.26, 0.73, 4.43], [-0.01, 2.91, 4.44], [2.52, 2.92, 4.43], [3.78, 0.72, 4.43], [2.52, -0.01, 6.5], [1.26, 2.19, 6.51], [3.78, 2.18, 6.48], [5.04, -0.02, 6.48], [1.23, 3.67, 8.56], [2.55, 1.45, 8.57], [0.01, 1.4, 8.59], [-1.28, 3.65, 8.56], [3.92, 0.66, 10.61], [1.49, 0.8, 10.69], [-0.04, 2.87, 10.49], [-1.27, 6.56, 0.31], [-0.0, 4.39, 0.31], [2.52, 4.38, 0.27], [1.24, 6.57, 0.31], [-0.01, 5.84, 2.38], [-1.27, 8.03, 2.36], [-3.81, 8.03, 2.36], [-2.54, 5.83, 2.36], [-1.28, 5.09, 4.41], [-2.54, 7.29, 4.4], [-0.01, 7.29, 4.42], [1.25, 5.11, 4.44], [-0.02, 4.38, 6.49], [-1.27, 6.54, 6.44], [1.25, 6.56, 6.52], [2.5, 4.37, 6.49], [-1.32, 8.0, 8.38], [-0.02, 5.88, 8.6], [-2.53, 5.81, 8.52], [-3.81, 8.05, 8.53], [1.19, 5.26, 10.69], [-1.21, 5.17, 10.65], [-2.5, 7.29, 10.44], [3.79, 6.56, 0.31], [5.05, 4.39, 0.31], [7.58, 4.38, 0.27], [6.3, 6.57, 0.31], [5.04, 5.83, 2.38], [3.79, 8.02, 2.37], [1.25, 8.03, 2.37], [2.51, 5.83, 2.36], [3.77, 5.11, 4.42], [2.52, 7.29, 4.43], [5.04, 7.28, 4.44], [6.31, 5.11, 4.42], [5.03, 4.39, 6.43], [3.78, 6.55, 6.5], [6.32, 6.55, 6.52], [7.59, 4.38, 6.46], [3.8, 7.99, 8.55], [5.09, 5.82, 8.61], [2.52, 5.8, 8.6], [1.24, 8.03, 8.58], [5.12, 7.25, 10.67], [7.14, 4.03, 10.48], [3.9, 5.18, 10.68], [2.53, 7.32, 10.5], [2.53, 3.01, 10.79]]}, "notes_on_the_results": {"doubts": ["For Mg on a site, at the interface: in its lowest form the two sides have sheared by 0.4 Å, which one defect couldn't do to a wide interface, so its energy depends on the cell's coverage.", "For Mg in place of Cu, with one Cu vacancy, at the interface: in its lowest form the two sides have sheared by 0.4 Å, which one defect couldn't do to a wide interface, so its energy depends on the cell's coverage."]}, "run_times": ["search for forms and paths on the learned potential PET-MAD, 12 runs (107 to 147 atoms): 2 to 4,138 s each on 8 vCPUs (AMD EPYC, Intel Xeon).", "search for forms and paths on the learned potential PET-MAD, 2 runs (146 to 148 atoms): 911 to 3,249 s each on 16 vCPUs (Intel Xeon).", "force constants on the learned potential PET-MAD, from which DFT's optimiser starts, 8 runs (146 to 147 atoms): 57 to 209 s each on 8 vCPUs (AMD EPYC, Intel Xeon).", "r²SCAN relaxations of forms, paths and saddles in our DFT code, 9 runs (146 to 147 atoms): 16 to 118 s each on one H100.", "r²SCAN single point, with a search for lower electronic states, in our DFT code, 16 runs (107 to 147 atoms): 39 to 56 s each on one H100.", "PBEsol stresses of the perfect crystal, for its lattice, in our DFT code (1 atoms): 4 s on 16 vCPUs (AMD EPYC).", "PBEsol single point, with a search for lower electronic states, in our DFT code, 10 runs (107 to 147 atoms): 23 to 34 s each on one H100.", "RPBE stresses of the perfect crystal, for its lattice, in our DFT code (1 atoms): 5 s on 16 vCPUs (AMD EPYC).", "RPBE single point, with a search for lower electronic states, in our DFT code, 10 runs (107 to 147 atoms): 25 to 43 s each on one H100.", "r²SCAN relaxations of forms, paths and saddles in our DFT code, 5 runs (107 to 108 atoms): 171 to 341 s each on 8 vCPUs (AMD EPYC, AMD EPYC 9755)."]}